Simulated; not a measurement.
{"series": "S in silicides, between the sites", "what_changes": "the host", "about": "These values are gathered from the members' own records, and the series may have further members that aren't given here. A pair of members is compared in the methods that have both. The methods disagree on it if two put it in opposite orders, each by more than any stated margin, and it's otherwise too close to tell if one is within that margin. Signs are counted likewise. A percentage is null where the mean size is within the margin. Agreement between methods doesn't show that they're right.", "quantities": [{"quantity": "the static solution energy from the guest's element, in eV", "methods_and_checks": ["The guest's element is taken as S₂ gas, which is not its standard state. Calculated in VASP, in an ideal crystal, at r²SCAN's structures, which began from learned potentials' searches. The other methods are single points. We found no sound measurement for this sort of guest and host, so these values are unchecked."], "members": [{"member": "C49 TiSi₂", "r²SCAN": 4.29, "r²SCAN+rVV10": 4.16, "PBEsol": 3.77, "RPBE": 4.17}, {"member": "TiSi", "r²SCAN": 2.43, "r²SCAN+rVV10": 2.25, "PBEsol": 1.77, "RPBE": 2.44}, {"member": "TiSi₂", "note": "In its lowest form the guest has taken a host atom's site, and pushed that atom out. In the lowest interstitial at least one of the host's atoms has left its own site, which may take a high barrier. The values assume that such an atom stays near, though it may go off altogether and leave the guest with a vacancy. Its own record lists a doubt.", "r²SCAN": 1.63, "r²SCAN+rVV10": 1.48, "PBEsol": 1.49, "RPBE": 2.02}, {"member": "Ti₅Si₃", "r²SCAN": -3.74, "r²SCAN+rVV10": -3.97, "PBEsol": -4.12, "RPBE": -3.15}, {"member": "VSi₂", "r²SCAN": 4.76, "r²SCAN+rVV10": 4.6, "PBEsol": 4.26, "RPBE": 4.83}, {"member": "CoSi", "note": "Its own record lists a doubt.", "r²SCAN": 6.42, "r²SCAN+rVV10": 6.31, "PBEsol": 5.69, "RPBE": 5.9}, {"member": "CoSi₂", "note": "In its lowest form the guest has taken a host atom's site, and pushed that atom out.", "r²SCAN": 1.16, "r²SCAN+rVV10": 0.96, "RPBE": 1.29}, {"member": "NiSi", "r²SCAN": 2.96, "r²SCAN+rVV10": 2.81, "PBEsol": 2.47, "RPBE": 2.91}, {"member": "NiSi₂", "r²SCAN": 3.38, "r²SCAN+rVV10": 3.24, "PBEsol": 2.61, "RPBE": 2.98}, {"member": "Ni₂Si", "note": "Its own record lists a doubt.", "r²SCAN": 3.84, "r²SCAN+rVV10": 3.73, "PBEsol": 3.39, "RPBE": 3.62}, {"member": "Ni₃Si", "note": "Its own record lists a doubt.", "r²SCAN": 3.61, "r²SCAN+rVV10": 3.53, "PBEsol": 3.12, "RPBE": 3.29}, {"member": "ZrSi₂", "note": "In its lowest form the guest has taken a host atom's site, and pushed that atom out.", "r²SCAN": 2.56, "r²SCAN+rVV10": 2.41, "PBEsol": 2.29, "RPBE": 2.77}, {"member": "NbSi₂", "note": "In its lowest form the guest has taken a host atom's site, and pushed that atom out. In the lowest interstitial at least one of the host's atoms has left its own site, which may take a high barrier. The values assume that such an atom stays near, though it may go off altogether and leave the guest with a vacancy. By the quicker settings, the guest in the undisturbed crystal lies about 0.5 eV higher, and would have a higher solution energy, a stronger binding to vacancies and perhaps a lower barrier, by up to that much. Its own record lists a doubt.", "r²SCAN": 3.21, "r²SCAN+rVV10": 3.06, "PBEsol": 2.96, "RPBE": 3.51}, {"member": "MoSi₂", "note": "Its own record lists a doubt.", "r²SCAN": 5.89, "r²SCAN+rVV10": 5.73, "PBEsol": 5.29, "RPBE": 5.79}, {"member": "Mo₃Si", "r²SCAN": 5.06, "r²SCAN+rVV10": 4.94, "PBEsol": 4.6, "RPBE": 4.94}, {"member": "CsCl-type RuSi", "note": "Its own record lists a doubt.", "r²SCAN": 6.1, "r²SCAN+rVV10": 6.02, "PBEsol": 5.52, "RPBE": 5.8}, {"member": "RhSi", "r²SCAN": 3.02, "r²SCAN+rVV10": 2.93, "PBEsol": 2.91, "RPBE": 3.18}, {"member": "Pd₂Si", "r²SCAN+rVV10": 0.6, "RPBE": 0.93}, {"member": "TaSi₂", "note": "In its lowest form the guest has taken a host atom's site, and pushed that atom out. In the lowest interstitial at least one of the host's atoms has left its own site, which may take a high barrier. The values assume that such an atom stays near, though it may go off altogether and leave the guest with a vacancy. By the quicker settings, the guest in the undisturbed crystal lies about 0.5 eV higher, and would have a higher solution energy, a stronger binding to vacancies and perhaps a lower barrier, by up to that much. Its own record lists a doubt.", "r²SCAN": 4.57, "r²SCAN+rVV10": 4.41, "PBEsol": 4.11, "RPBE": 4.68}, {"member": "WSi₂", "note": "Its own record lists a doubt.", "r²SCAN": 6.58, "r²SCAN+rVV10": 6.46, "PBEsol": 5.75, "RPBE": 6.17}, {"member": "IrSi", "r²SCAN": 2.27, "r²SCAN+rVV10": 2.18, "PBEsol": 2.08, "RPBE": 2.42}]}, {"quantity": "the static migration barrier in the easiest direction, in eV", "methods_and_checks": ["Calculated in VASP, in an ideal crystal, at r²SCAN's structures, which began from learned potentials' searches. The other methods are single points. We found no sound measurement for this sort of guest and host, so these values are unchecked."], "members": [{"member": "C49 TiSi₂", "note": "With vacancies in equilibrium, r²SCAN has at most about 10^-30 of the guests as interstitials at 400 °C. Its own record lists a doubt.", "r²SCAN": 0.84, "r²SCAN+rVV10": 0.86, "PBEsol": 0.96, "RPBE": 0.78}, {"member": "TiSi", "note": "With vacancies in equilibrium, r²SCAN has at most about 10^-21 of the guests as interstitials at 400 °C.", "r²SCAN": 1.47, "r²SCAN+rVV10": 1.5, "PBEsol": 1.58, "RPBE": 1.42}, {"member": "TiSi₂", "note": "In its lowest form the guest has taken a host atom's site, and pushed that atom out. In the lowest interstitial at least one of the host's atoms has left its own site, which may take a high barrier. The values assume that such an atom stays near, though it may go off altogether and leave the guest with a vacancy. With vacancies in equilibrium, r²SCAN has at most about 10^-18 of the guests as interstitials at 400 °C. Its own record lists a doubt.", "r²SCAN": 1.27, "r²SCAN+rVV10": 1.27, "PBEsol": 1.02, "RPBE": 1.1}, {"member": "Ti₅Si₃", "note": "Its own record lists a doubt.", "r²SCAN": 3.38, "r²SCAN+rVV10": 3.44, "PBEsol": 3.38, "RPBE": 3.1}, {"member": "VSi₂", "note": "With vacancies in equilibrium, r²SCAN has at most about 10^-35 of the guests as interstitials at 400 °C. Its own record lists a doubt.", "r²SCAN+rVV10": 0.67, "PBEsol": 0.42, "RPBE": 0.29}, {"member": "CoSi", "note": "With vacancies in equilibrium, r²SCAN has at most about 10^-35 of the guests as interstitials at 400 °C. Its own record lists a doubt.", "r²SCAN": 0.43, "r²SCAN+rVV10": 0.42, "PBEsol": 0.42, "RPBE": 0.37}, {"member": "CoSi₂", "note": "In its lowest form the guest has taken a host atom's site, and pushed that atom out. With vacancies in equilibrium, r²SCAN has at most about 10^-6 of the guests as interstitials at 400 °C.", "r²SCAN": 2.52, "r²SCAN+rVV10": 2.5, "PBEsol": 2.2, "RPBE": 2.18}, {"member": "NiSi", "note": "With vacancies in equilibrium, r²SCAN has at most about 10^-19 of the guests as interstitials at 400 °C. Its own record lists a doubt.", "r²SCAN": 1.45, "r²SCAN+rVV10": 1.46, "PBEsol": 1.37, "RPBE": 1.19}, {"member": "NiSi₂", "note": "With vacancies in equilibrium, r²SCAN has at most about 10^-19 of the guests as interstitials at 400 °C.", "r²SCAN": 0.6, "r²SCAN+rVV10": 0.6, "RPBE": 0.45}, {"member": "Ni₂Si", "note": "With vacancies in equilibrium, r²SCAN has at most about 10^-19 of the guests as interstitials at 400 °C. Its own record lists a doubt.", "r²SCAN": 0.17, "r²SCAN+rVV10": 0.16, "PBEsol": 0.17, "RPBE": 0.14}, {"member": "Ni₃Si", "note": "With vacancies in equilibrium, r²SCAN has at most about 10^-16 of the guests as interstitials at 400 °C. Its own record lists a doubt.", "r²SCAN+rVV10": 0.51, "PBEsol": 0.48, "RPBE": 0.42}, {"member": "ZrSi₂", "note": "In its lowest form the guest has taken a host atom's site, and pushed that atom out. With vacancies in equilibrium, r²SCAN has at most about 10^-21 of the guests as interstitials at 400 °C. Its own record lists a doubt.", "r²SCAN": 1.11, "r²SCAN+rVV10": 1.13, "PBEsol": 1.08, "RPBE": 0.99}, {"member": "NbSi₂", "note": "In its lowest form the guest has taken a host atom's site, and pushed that atom out. In the lowest interstitial at least one of the host's atoms has left its own site, which may take a high barrier. The values assume that such an atom stays near, though it may go off altogether and leave the guest with a vacancy. By the quicker settings, the guest in the undisturbed crystal lies about 0.5 eV higher, and would have a higher solution energy, a stronger binding to vacancies and perhaps a lower barrier, by up to that much. With vacancies in equilibrium, r²SCAN has at most about 10^-24 of the guests as interstitials at 400 °C. Its own record lists a doubt.", "r²SCAN": 0.92, "r²SCAN+rVV10": 0.9, "PBEsol": 0.71, "RPBE": 0.74}, {"member": "MoSi₂", "note": "With vacancies in equilibrium, r²SCAN has at most about 10^-36 of the guests as interstitials at 400 °C. Its own record lists a doubt.", "r²SCAN": 1.07, "r²SCAN+rVV10": 1.11, "PBEsol": 1.04, "RPBE": 0.92}, {"member": "Mo₃Si", "note": "With vacancies in equilibrium, r²SCAN has at most about 10^-27 of the guests as interstitials at 400 °C.", "r²SCAN": 0.46, "r²SCAN+rVV10": 0.44, "PBEsol": 0.3, "RPBE": 0.36}, {"member": "CsCl-type RuSi", "note": "With vacancies in equilibrium, r²SCAN has at most about 10^-30 of the guests as interstitials at 400 °C. Its own record lists a doubt.", "r²SCAN": 1.08, "r²SCAN+rVV10": 1.08, "PBEsol": 1.02, "RPBE": 0.98}, {"member": "RhSi", "note": "With vacancies in equilibrium, r²SCAN has at most about 10^-18 of the guests as interstitials at 400 °C.", "r²SCAN": 1.37, "r²SCAN+rVV10": 1.36, "PBEsol": 1.13, "RPBE": 1.12}, {"member": "Pd₂Si", "note": "Its own record lists a doubt.", "r²SCAN": 2.73, "r²SCAN+rVV10": 2.85, "PBEsol": 2.82, "RPBE": 2.49}, {"member": "TaSi₂", "note": "In its lowest form the guest has taken a host atom's site, and pushed that atom out. In the lowest interstitial at least one of the host's atoms has left its own site, which may take a high barrier. The values assume that such an atom stays near, though it may go off altogether and leave the guest with a vacancy. By the quicker settings, the guest in the undisturbed crystal lies about 0.5 eV higher, and would have a higher solution energy, a stronger binding to vacancies and perhaps a lower barrier, by up to that much. With vacancies in equilibrium, r²SCAN has at most about 10^-31 of the guests as interstitials at 400 °C. Its own record lists a doubt.", "r²SCAN": 0.81, "r²SCAN+rVV10": 0.79, "PBEsol": 0.61, "RPBE": 0.52}, {"member": "WSi₂", "note": "With vacancies in equilibrium, r²SCAN has at most about 10^-38 of the guests as interstitials at 400 °C. Its own record lists a doubt.", "r²SCAN": 1.04, "r²SCAN+rVV10": 1.05, "PBEsol": 1.17, "RPBE": 1.11}, {"member": "IrSi", "note": "With vacancies in equilibrium, r²SCAN has at most about 10^-8 of the guests as interstitials at 400 °C. Its own record lists a doubt.", "r²SCAN": 1.89, "r²SCAN+rVV10": 1.86, "PBEsol": 1.67, "RPBE": 1.64}]}, {"quantity": "log₁₀ of a lone interstitial's diffusivity in m²/s, in the fastest direction at 400 °C, by transition-state theory with the guest's own vibrations", "methods_and_checks": ["Calculated in VASP, in an ideal crystal, at r²SCAN's structures, which began from learned potentials' searches. The other methods are single points. We found no sound measurement for this sort of guest and host, so these values are unchecked."], "members": [{"member": "C49 TiSi₂", "note": "With vacancies in equilibrium, r²SCAN has at most about 10^-30 of the guests as interstitials at 400 °C. Its own record lists a doubt.", "r²SCAN": -12.6, "r²SCAN+rVV10": -12.8, "PBEsol": -13.4, "RPBE": -12.1}, {"member": "TiSi", "note": "With vacancies in equilibrium, r²SCAN has at most about 10^-21 of the guests as interstitials at 400 °C.", "r²SCAN": -17.3, "r²SCAN+rVV10": -17.6, "PBEsol": -18.1, "RPBE": -16.9}, {"member": "TiSi₂", "note": "In its lowest form the guest has taken a host atom's site, and pushed that atom out. In the lowest interstitial at least one of the host's atoms has left its own site, which may take a high barrier. The values assume that such an atom stays near, though it may go off altogether and leave the guest with a vacancy. With vacancies in equilibrium, r²SCAN has at most about 10^-18 of the guests as interstitials at 400 °C. Its own record lists a doubt.", "r²SCAN": -16.1, "r²SCAN+rVV10": -16.0, "PBEsol": -14.3, "RPBE": -14.8}, {"member": "Ti₅Si₃", "note": "Its own record lists a doubt.", "r²SCAN": -31.6, "r²SCAN+rVV10": -32.0, "PBEsol": -31.5, "RPBE": -29.5}, {"member": "VSi₂", "note": "With vacancies in equilibrium, r²SCAN has at most about 10^-35 of the guests as interstitials at 400 °C. Its own record lists a doubt.", "r²SCAN+rVV10": -11.6, "PBEsol": -9.7, "RPBE": -8.7}, {"member": "CoSi", "note": "With vacancies in equilibrium, r²SCAN has at most about 10^-35 of the guests as interstitials at 400 °C. Its own record lists a doubt.", "r²SCAN": -10.7, "r²SCAN+rVV10": -10.7, "PBEsol": -10.6}, {"member": "CoSi₂", "note": "In its lowest form the guest has taken a host atom's site, and pushed that atom out. With vacancies in equilibrium, r²SCAN has at most about 10^-6 of the guests as interstitials at 400 °C.", "r²SCAN": -25.5, "r²SCAN+rVV10": -25.4, "PBEsol": -23.1, "RPBE": -22.9}, {"member": "NiSi", "note": "With vacancies in equilibrium, r²SCAN has at most about 10^-19 of the guests as interstitials at 400 °C. Its own record lists a doubt.", "r²SCAN": -17.4, "r²SCAN+rVV10": -17.6, "PBEsol": -17.2, "RPBE": -15.9}, {"member": "NiSi₂", "note": "With vacancies in equilibrium, r²SCAN has at most about 10^-19 of the guests as interstitials at 400 °C.", "r²SCAN": -10.8, "r²SCAN+rVV10": -10.8, "PBEsol": -10.6, "RPBE": -10.1}, {"member": "Ni₂Si", "note": "With vacancies in equilibrium, r²SCAN has at most about 10^-19 of the guests as interstitials at 400 °C. Its own record lists a doubt.", "r²SCAN": -8.1, "r²SCAN+rVV10": -8.0, "PBEsol": -8.3, "RPBE": -7.8}, {"member": "Ni₃Si", "note": "With vacancies in equilibrium, r²SCAN has at most about 10^-16 of the guests as interstitials at 400 °C. Its own record lists a doubt.", "r²SCAN+rVV10": -10.5, "PBEsol": -10.2, "RPBE": -9.9}, {"member": "ZrSi₂", "note": "In its lowest form the guest has taken a host atom's site, and pushed that atom out. With vacancies in equilibrium, r²SCAN has at most about 10^-21 of the guests as interstitials at 400 °C. Its own record lists a doubt.", "r²SCAN": -15.0, "r²SCAN+rVV10": -15.2, "PBEsol": -14.8, "RPBE": -14.1}, {"member": "NbSi₂", "note": "In its lowest form the guest has taken a host atom's site, and pushed that atom out. In the lowest interstitial at least one of the host's atoms has left its own site, which may take a high barrier. The values assume that such an atom stays near, though it may go off altogether and leave the guest with a vacancy. By the quicker settings, the guest in the undisturbed crystal lies about 0.5 eV higher, and would have a higher solution energy, a stronger binding to vacancies and perhaps a lower barrier, by up to that much. With vacancies in equilibrium, r²SCAN has at most about 10^-24 of the guests as interstitials at 400 °C. Its own record lists a doubt.", "r²SCAN": -14.0, "r²SCAN+rVV10": -13.8, "PBEsol": -12.2, "RPBE": -12.5}, {"member": "MoSi₂", "note": "With vacancies in equilibrium, r²SCAN has at most about 10^-36 of the guests as interstitials at 400 °C. Its own record lists a doubt.", "r²SCAN": -14.9, "r²SCAN+rVV10": -15.1, "PBEsol": -14.6, "RPBE": -13.7}, {"member": "Mo₃Si", "note": "With vacancies in equilibrium, r²SCAN has at most about 10^-27 of the guests as interstitials at 400 °C.", "r²SCAN+rVV10": -9.9, "PBEsol": -8.8, "RPBE": -9.3}, {"member": "CsCl-type RuSi", "note": "With vacancies in equilibrium, r²SCAN has at most about 10^-30 of the guests as interstitials at 400 °C. Its own record lists a doubt.", "r²SCAN": -15.1, "r²SCAN+rVV10": -15.1, "PBEsol": -14.7, "RPBE": -14.3}, {"member": "RhSi", "note": "With vacancies in equilibrium, r²SCAN has at most about 10^-18 of the guests as interstitials at 400 °C.", "r²SCAN": -16.1, "r²SCAN+rVV10": -16.0, "PBEsol": -14.2, "RPBE": -14.2}, {"member": "Pd₂Si", "note": "Its own record lists a doubt.", "r²SCAN": -27.0, "r²SCAN+rVV10": -27.8, "PBEsol": -27.6, "RPBE": -25.1}, {"member": "TaSi₂", "note": "In its lowest form the guest has taken a host atom's site, and pushed that atom out. In the lowest interstitial at least one of the host's atoms has left its own site, which may take a high barrier. The values assume that such an atom stays near, though it may go off altogether and leave the guest with a vacancy. By the quicker settings, the guest in the undisturbed crystal lies about 0.5 eV higher, and would have a higher solution energy, a stronger binding to vacancies and perhaps a lower barrier, by up to that much. With vacancies in equilibrium, r²SCAN has at most about 10^-31 of the guests as interstitials at 400 °C. Its own record lists a doubt.", "r²SCAN": -13.4, "r²SCAN+rVV10": -13.3, "PBEsol": -11.8, "RPBE": -11.4}, {"member": "WSi₂", "note": "With vacancies in equilibrium, r²SCAN has at most about 10^-38 of the guests as interstitials at 400 °C. Its own record lists a doubt.", "r²SCAN": -14.1, "r²SCAN+rVV10": -14.1, "PBEsol": -15.0, "RPBE": -14.6}, {"member": "IrSi", "note": "With vacancies in equilibrium, r²SCAN has at most about 10^-8 of the guests as interstitials at 400 °C. Its own record lists a doubt.", "r²SCAN": -19.8, "r²SCAN+rVV10": -19.6, "PBEsol": -18.2, "RPBE": -17.9}]}]}